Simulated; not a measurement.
{"material": "amorphous Si₃₆Al₃₄Sc₂₃Mg₇ oxynitride with 13% N", "family": "silicate, aluminate and oxynitride glasses", "design": {"Al": 34, "Mg": 7, "Sr": 0, "La": 0, "Y": 0, "Sc": 23, "Ta": 0, "Ti": 0, "nitrogen": 13}, "nominal_atomic_percent": {"Si": 14.15, "Al": 13.36, "Sc": 9.04, "Mg": 2.75, "O": 52.81, "N": 7.89}, "method": "One small cell of this glass, which a learned potential quenched from the melt. r²SCAN in the DFT code relaxed the atoms without spin, in a cell whose volume the potential had set, and HSE06 was run on the result. A gap lies between a cell's highest filled and lowest empty levels at Γ, so tail and defect states count. The formation energy is from the elements' crystals and O₂ and N₂ molecules, with no correction. The quench is many orders of magnitude faster than any real melt's, and the glass has no hydrogen or pores, so a deposited film may be denser or lighter. This composition may crystallise, unmix or lose nitrogen when it is really melted.", "check_against_measurements": "None of these values has been checked against measurements.", "atoms_in_the_cell": {"Al": 11, "Mg": 2, "N": 6, "O": 42, "Sc": 7, "Si": 11}, "shows_crystalline_order": false, "formation_energy_ev_per_atom": -2.903, "r2scan_gap_ev": 3.498, "hse06_gap_ev": 4.471, "relaxation": {"converged": true, "steps": 7, "energy_change_ev": -0.107, "largest_force_left_ev_per_angstrom": 0.026}, "structure_from_the_learned_potential": {"cubic_cell_side_angstrom": 9.898, "positions_angstrom": {"Al": [[7.368, 8.093, 6.792], [5.826, 0.946, 7.202], [7.632, 8.298, 3.659], [9.644, 0.857, 4.042], [2.7, 5.916, 8.613], [8.66, 3.774, 4.234], [1.961, 1.958, 2.02], [9.853, 4.196, 1.583], [0.488, 8.786, 2.083], [0.327, 7.824, 7.426], [4.639, 8.198, 3.897]], "Mg": [[4.953, 3.589, 8.616], [7.438, 5.994, 8.417]], "N": [[7.064, 4.507, 4.713], [5.175, 6.725, 4.905], [2.233, 1.465, 8.685], [7.308, 9.847, 7.262], [7.756, 4.223, 7.529], [2.476, 5.822, 4.4]], "O": [[2.423, 2.744, 6.269], [9.039, 9.326, 3.136], [8.073, 3.788, 1.732], [3.306, 6.6, 0.224], [3.076, 4.159, 8.541], [6.078, 7.039, 7.391], [1.039, 6.653, 8.635], [7.977, 7.863, 5.233], [0.085, 9.484, 8.046], [4.13, 7.741, 2.245], [3.55, 1.688, 1.086], [9.56, 0.605, 5.712], [1.298, 0.303, 1.489], [1.351, 1.592, 3.758], [0.113, 4.372, 3.336], [4.001, 9.224, 9.806], [9.079, 1.91, 7.939], [0.7, 2.743, 1.003], [6.094, 9.236, 3.646], [5.246, 4.681, 6.788], [2.653, 3.744, 2.539], [4.943, 1.552, 8.635], [5.882, 7.159, 0.305], [8.408, 2.057, 3.545], [1.051, 7.741, 5.893], [9.6, 3.461, 5.695], [8.372, 1.202, 0.862], [4.723, 0.406, 5.96], [0.937, 5.592, 1.071], [5.537, 4.09, 0.43], [6.34, 2.367, 6.156], [3.069, 8.701, 4.597], [5.242, 5.057, 2.795], [7.179, 6.674, 2.973], [8.528, 5.77, 0.134], [9.776, 8.058, 0.653], [4.086, 1.904, 3.891], [6.227, 1.963, 2.362], [8.625, 7.283, 7.729], [0.71, 3.831, 8.038], [3.485, 6.588, 7.234], [1.325, 7.624, 3.058]], "Sc": [[2.662, 5.93, 2.324], [0.273, 1.027, 9.737], [1.795, 3.931, 4.513], [6.665, 5.512, 1.217], [4.61, 3.187, 2.078], [5.854, 1.26, 4.328], [2.945, 0.941, 5.201]], "Si": [[4.89, 6.335, 6.527], [3.627, 0.93, 9.511], [2.121, 2.955, 7.887], [7.757, 2.174, 1.935], [9.215, 3.44, 7.294], [0.045, 6.578, 0.096], [4.413, 7.777, 0.61], [6.673, 3.975, 6.276], [6.174, 5.748, 3.962], [8.895, 0.465, 7.159], [1.937, 7.416, 4.61]]}}, "structure_relaxed_by_dft": {"cubic_cell_side_angstrom": 9.898, "positions_angstrom": {"Al": [[7.366, 8.09, 6.743], [5.828, 0.935, 7.222], [7.635, 8.306, 3.648], [9.663, 0.866, 4.043], [2.693, 5.927, 8.606], [8.672, 3.784, 4.254], [1.969, 1.943, 2.017], [9.861, 4.171, 1.613], [0.49, 8.785, 2.072], [0.314, 7.823, 7.421], [4.635, 8.186, 3.89]], "Mg": [[4.967, 3.597, 8.597], [7.442, 6.016, 8.382]], "N": [[7.086, 4.53, 4.744], [5.188, 6.726, 4.898], [2.232, 1.468, 8.696], [7.317, 9.848, 7.184], [7.74, 4.214, 7.552], [2.464, 5.83, 4.383]], "O": [[2.44, 2.762, 6.27], [9.058, 9.33, 3.139], [8.083, 3.79, 1.74], [3.294, 6.619, 0.21], [3.075, 4.169, 8.531], [6.068, 7.058, 7.373], [1.021, 6.644, 8.63], [7.983, 7.817, 5.202], [0.077, 9.483, 8.052], [4.127, 7.717, 2.243], [3.56, 1.699, 1.089], [9.616, 0.589, 5.708], [1.305, 0.287, 1.435], [1.379, 1.568, 3.74], [0.122, 4.376, 3.355], [4.007, 9.229, 9.811], [9.063, 1.899, 7.924], [0.712, 2.731, 1.014], [6.077, 9.233, 3.666], [5.244, 4.69, 6.801], [2.664, 3.757, 2.549], [4.937, 1.561, 8.642], [5.869, 7.143, 0.301], [8.425, 2.067, 3.565], [1.033, 7.751, 5.879], [9.595, 3.45, 5.712], [8.372, 1.21, 0.889], [4.703, 0.404, 5.985], [0.923, 5.565, 1.07], [5.51, 4.104, 0.425], [6.3, 2.376, 6.177], [3.077, 8.691, 4.605], [5.299, 5.029, 2.786], [7.165, 6.687, 2.95], [8.512, 5.763, 0.101], [9.766, 8.022, 0.669], [4.067, 1.904, 3.921], [6.226, 1.999, 2.412], [8.615, 7.291, 7.692], [0.699, 3.818, 8.048], [3.48, 6.601, 7.221], [1.33, 7.631, 3.058]], "Sc": [[2.653, 5.932, 2.333], [0.248, 1.036, 9.743], [1.814, 3.944, 4.504], [6.661, 5.518, 1.213], [4.629, 3.201, 2.059], [5.833, 1.256, 4.366], [2.941, 0.946, 5.241]], "Si": [[4.888, 6.338, 6.517], [3.629, 0.934, 9.519], [2.121, 2.958, 7.887], [7.762, 2.186, 1.964], [9.201, 3.43, 7.303], [0.032, 6.55, 0.102], [4.41, 7.773, 0.609], [6.664, 3.973, 6.288], [6.199, 5.753, 3.964], [8.907, 0.46, 7.139], [1.935, 7.426, 4.606]]}}, "run_times": ["a learned potential's quench at 7 K/ps in LAMMPS, 4 melts to a run, 4 runs (397 to 402 atoms): 4,326 to 4,376 s each on 4 vCPUs (AMD EPYC).", "a learned potential's quench of 6 small cells in LAMMPS (79 atoms): 222 s on 4 vCPUs (AMD EPYC).", "r²SCAN relaxation, 6 runs (79 to 81 atoms): 34 to 106 s each on 16 vCPUs (AMD EPYC, Intel Xeon).", "r²SCAN single point, 6 runs (79 to 81 atoms): 6 to 19 s each on 16 vCPUs (AMD EPYC, Intel Xeon).", "HSE06 single point, 6 runs (79 to 81 atoms): 14 to 18 s each on 16 vCPUs (AMD EPYC, Intel Xeon)."]}